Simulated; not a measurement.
{"formula": "Ba3Sn2Sb4", "space_group": "C2/c", "property": "orbital make-up of the electronic states", "method": {"name": "r²SCAN+rVV10, with Löwdin's projections of the states", "program": "our DFT code", "known_error": "In our tests on 61 crystals, our DFT code and VASP agreed within 0.05 eV on a centre and 1 point on a share nine times in ten, but another choice of orbitals often changes a share by 10 to 60% of itself, and typically moves a centre by 0.1 eV, or by 0.3 for an early metal's d and 0.7 for a metal's p."}, "notes": ["Our DFT code projects the states on free atoms' orbitals, made orthogonal by Löwdin's method, and our own script averages over energy, so counts and shares are approximate.", "A shell's centre is the mean energy of the middle 80% of its filled states, over all its element's atoms, and its marks are the means around their 10% and 90% points. Its count includes its share of the bonds, so a formally empty shell has one too.", "Energies are from the valence-band top, and states are counted down to −17 eV. A shell may have gaps between its marks, so its centre is a mean and needn't be a level. Weight in a distant band can pull a mark far out, and the centre too.", "The shares of the highest filled and the lowest empty state are means over any states that are degenerate with them. Those within 0.3 eV can differ, since a flatter band nearby can outweigh that state.", "The rest of the states lies in shells that aren't named, such as most elements' outer s, or in no orbital, as between the atoms. Most metals' empty p shells aren't projected on, so their neighbours' counts and shares take in part of that weight.", "The empty d shell of Ba is projected on for the shares, and not for the counts.", "The d shell of Ba is wide enough to take in part of the neighbours' states, so its weight in the filled states can be too high.", "These states are calculated without spin–orbit coupling, which would split Ba 5p, Sb 5p and Sn 5p."], "caution": "The crystal's structure or ground state is in some doubt; see the notes after the results.", "values": {"filled_shells": {"Ba 5p": {"electrons_per_atom": 6.0, "centre_eV": -13.56, "lower_mark_eV": -13.7, "upper_mark_eV": -13.4}, "Sn 5s": {"electrons_per_atom": 1.4, "centre_eV": -7.7, "lower_mark_eV": -10.5, "upper_mark_eV": -4.5}, "Sn 5p": {"electrons_per_atom": 2.5, "centre_eV": null, "lower_mark_eV": null, "upper_mark_eV": -1.4}, "Sb 5s": {"electrons_per_atom": 1.7, "centre_eV": -8.53, "lower_mark_eV": -10.2, "upper_mark_eV": -5.5}, "Sb 5p": {"electrons_per_atom": 4.3, "centre_eV": -1.57, "lower_mark_eV": -4.2, "upper_mark_eV": -0.6}}, "shares_within_0.3_eV_of_the_valence_band_top_percent": {"Sb 5p": 82, "Ba 5d": 11, "Sn 5p": 2, "Sn 5s": 1, "the rest": 4}, "shares_within_0.3_eV_of_the_conduction_band_bottom_percent": {"Ba 5d": 39, "Sb 5p": 27, "Sn 5p": 14, "Sn 5s": 13, "Sb 5s": 1, "the rest": 5}, "shares_of_the_highest_filled_state_percent": {"Sb 5p": 91, "Ba 5d": 5, "Sn 5p": 1, "the rest": 3}, "shares_of_the_lowest_empty_state_percent": {"Ba 5d": 43, "Sb 5p": 25, "Sn 5p": 14, "Sn 5s": 13, "Sb 5s": 1, "the rest": 4}}, "structure": {"cell": {"a": 10.497, "b": 19.162, "c": 8.295, "beta": 122.04}, "sites": [["Ba", "4e", 0, 0.0656, 0.25], ["Ba", "4e", 0, 0.3169, 0.25], ["Ba", "4e", 0, 0.5626, 0.25], ["Sn", "8f", 0.1581, 0.1754, 0.8454], ["Sb", "8f", 0.2458, 0.4428, 0.2522], ["Sb", "8f", 0.2459, 0.3053, 0.7615]], "relaxed_in": "r²SCAN+rVV10", "starting_structure": "a guess, made by putting other elements into another crystal's structure, and relaxing or resizing it with learned potentials"}, "ground_state": {"method": "r²SCAN+rVV10", "program": "our DFT code", "energy_above_hull_meV_per_atom": 5, "magnetic_order": "none"}, "notes_on_the_results": {"notes": ["Part of Sn 5p lies far down, among the s bands, which pull its lower mark down to −9.0 eV, and can pull its centre too, which comes out at −3.61 eV, so neither is given as a value.", "The highest energy at which Ba 5p holds most of the states is −13.32 eV, and the next band begins 2.55 eV above that.", "The remaining notes are on the crystal's structure and ground state.", "Learned potentials relaxed some other structures of this formula and put them higher, and DFT didn't calculate them, so one may still be lower.", "In r²SCAN+rVV10, a gap as narrow as this crystal's is often half the real one, or less."]}, "run_times": {"this_property": ["Our DFT code, r²SCAN+rVV10 single point with density of states, 2 runs (18 atoms, 4×4×4 k-mesh, 8×8×8 k-mesh for the density of states): 2.2 to 2.7 min each on 16 vCPUs.", "Of these, the runs added for the analysis of the shells (methods run: r²SCAN+rVV10) used 36 vCPU-minutes.", "Of these, the runs added for the analysis of the band edges (methods run: r²SCAN+rVV10) used 43 vCPU-minutes.", "A calculation may also rest on runs that weren't added for it."]}}